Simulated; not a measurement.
{"material": "C2/c CaAl₄O₇(110) on Fm-3m SrO(100)", "family": "junctions of semiconductors and insulators", "design": {"substrate": "SrO", "film": "CaAl4O7", "fit": 1}, "method": "One abrupt interface between two stoichiometric slabs in vacuum, at 0 K, with the film strained to the substrate. Indices are on the axes of each space group's standard setting. Each crystal was relaxed beforehand in r²SCAN+rVV10 in VASP. The learned potential PET-MAD ranked its faces and endings, and with D3 chose the arrangement, and but for magnetic metals and some other magnets set the film's thinning and inner displacements and each slab's far face, which DFT holds as they are. r²SCAN+rVV10 in our DFT code (PAW, 480 eV, dipole correction) relaxed up to 6 Å on each side of the interface, and the same atoms of each slab alone, for up to three pairs of endings. The values are those of the pair with the highest work of separation less the cost of its two cuts, which is the potential's less what the bare slabs gain in DFT. Band edges are those of the unstrained bulk crystals in HSE06, plus any spin–orbit shift from r²SCAN in VASP, lined up by the atoms' potentials in each slab's middle, and followed to the interface along any field there.", "check_against_measurements": {"summary": "The valence offsets were compared with published measurements on 103 pairs, whatever face was measured, and the conduction offsets on 40, many of them derived from measured gaps. They were 0.91 and 0.93 eV off (root mean square). Half of the valence offsets were within 0.38 eV, but 19 missed by over 1 eV, and the worst by 3.9 eV. Sorted afterwards, those with a face that is said to be made neutral by a partly filled plane, or with a warning of a field, did no better than predicting no change, and those with a gap of over 6 eV were about 1.2 eV off. The work and the dipole are unchecked. About a fifth of the library was added after this comparison: most of its magnets, ordered alloys and semimetals, every crystal of over 24 atoms, and those with Pr, Nd or a noble gas.", "properties": {"valence offset": {"bar": "missed, with a mean error in a change of 0.92 eV, against a bar of 0.35 and 1.76 for predicting no change", "least_change_taken_as_resolved": "0.95 eV"}, "conduction offset": {"bar": "missed, with a mean error in a change of 0.70 eV, against a bar of 0.35 and 1.42 for predicting no change", "least_change_taken_as_resolved": "0.95 eV"}}}, "known_limit": "Our DFT code often warns that a k-mesh, which is shifted off Γ, lacks the crystal's symmetry. For 107 bulk crystals with that warning, the HSE06 gaps were within 0.1 eV of VASP's. Its effect on the slabs is untested.", "warnings": ["Nothing tests how far the two crystals would react in time, or whether this interface could be grown. Other faces, endings or oxygen contents can give very different values."], "substrate": {"formula": "SrO", "space_group": "Fm-3m", "lattice_lengths_A": [5.149, 5.149, 5.149], "face": "(100)", "cells_in_the_ending": 1, "outer_planes_before_relaxing": "SrO, SrO at 2.6 Å", "on_the_relaxed_bare_face": "each element's outermost atom lies at a depth of 0.0 Å for Sr and 0.1 Å for O", "hse06_gap_eV": 4.77, "r2scan_rvv10_gap_without_spin_orbit_coupling_eV": 3.75, "spin_orbit_coupling_included": true, "bare_ionisation_energy_eV": 4.81, "bare_electron_affinity_eV": 0.04}, "film": {"formula": "CaAl4O7", "space_group": "C2/c", "lattice_lengths_A": [12.825, 8.862, 5.441], "face": "(110)", "cells_in_the_ending": 1, "outer_planes_before_relaxing": "AlO, O₂ at 0.6 Å, Ca at 0.9 Å, AlO at 1.3 Å", "on_the_relaxed_bare_face": "each element's outermost atom lies at a depth of 0.0 Å for O, 0.5 Å for Al and 1.0 Å for Ca", "note": "The lattice lengths are the unstrained crystal's, and the bare levels the strained film's.", "hse06_gap_eV": 5.88, "r2scan_rvv10_gap_without_spin_orbit_coupling_eV": 4.73, "spin_orbit_coupling_included": false, "bare_ionisation_energy_eV": 7.24, "bare_electron_affinity_eV": 1.36}, "fit": "2 cells of CaAl₄O₇(110) on 6 of SrO(100), with [1-12] along [01-3], in 79.5 Å² and 228 atoms; the film is strained by +0.4% and −3.9% in the plane and +2.0% along its normal", "values": {"valence_offset_eV": -1.03, "conduction_offset_eV": 0.07, "work_of_separation_J_per_m2": 1.83, "shortest_distance_across_A": 1.76, "interface_dipole_eV": 1.4, "alignment": "between types I and II, as the two conduction edges are nearly level"}, "standard_errors": {}, "definitions": {"valence_offset_eV": "The film's valence edge less the substrate's.", "conduction_offset_eV": "The film's conduction edge less the substrate's.", "work_of_separation_J_per_m2": "The energy to part the interface into two relaxed slabs, with the film still strained.", "shortest_distance_across_A": "The shortest distance between an atom of the substrate and one of the film.", "interface_dipole_eV": "How far joining raises the film's levels against the substrate's, from where a common vacuum level puts them."}, "search": ["the learned potential PET-MAD, with D3's dispersion, relaxed 32 placings, and has a work of separation of 1.87 J/m² for this one", "SrO ends, before relaxing and in one cell of its face, in SrO, SrO at 2.6 Å", "CaAl₄O₇ ends, before relaxing and in one cell of its face, in AlO, O₂ at 0.6 Å, Ca at 0.9 Å, AlO at 1.3 Å"], "other_endings": [], "bonding": "shortest distance across 1.76 Å (Al–O, the film's atom first); contacts within 1.17 times their covalent radii and 0.7 Å of both atoms' shortest: Al–O 2.5 per nm² at 1.76 Å, O–Sr 6.3 per nm² at 2.36–2.54 Å, Ca–Sr 1.3 per nm² at 3.80 Å", "structure": {"cell_A": [[3.641, 7.282, 0.0], [-7.282, 7.282, 0.0], [0.0, 0.0, 51.84]], "symbols": "Sr O Sr O Sr O Sr O Sr O Sr O Sr O Sr O Sr O Sr O Sr O Sr O Sr O Sr O Sr O Sr O Sr O Sr O Sr O Sr O Sr O Sr O Sr O Sr O Sr O Sr O Sr O Sr O Sr O Sr O Sr O Sr O Sr O Sr O Sr O Sr O Sr O Sr O Sr O Sr O Sr O Sr O O Al O O Ca Al O Al O O Al O O Al O O Al O Al Ca O O Al O O Al O O Ca Al O Al O O Al O O Al O O Al O Al Ca O O Al O O Al O O Ca Al O Al O O Al O O Al O O Al O Al Ca O O Al O O Al O O Ca Al O Al O O Al O O Al O O Al O Al Ca O O Al O O Al O O Ca Al O Al O O Al O O Al O O Al O Al Ca O O Al O O Al O O Ca Al O Al O O Al O O Al O O Al O Al Ca O O Al O", "substrate_atoms": 84, "positions_from_the_learned_potential_A": [[-0.0, 10.92, 6.59], [-1.82, 5.46, 6.66], [-1.82, 5.46, 9.14], [-0.0, 10.92, 9.14], [-3.64, 3.64, 11.72], [-1.82, 5.46, 11.72], [-1.82, 5.46, 14.29], [-3.64, 3.64, 14.29], [-3.64, 3.64, 16.87], [-1.82, 5.46, 16.87], [-1.86, 5.47, 19.42], [-0.04, 10.93, 19.41], [-3.4, 3.7, 22.4], [-1.75, 5.57, 21.82], [-3.64, 7.28, 6.59], [-1.82, 9.1, 6.66], [-1.82, 9.1, 9.14], [-3.64, 7.28, 9.14], [-3.64, 7.28, 11.72], [-1.82, 9.1, 11.72], [-1.82, 9.1, 14.29], [-3.64, 7.28, 14.29], [-3.64, 7.28, 16.87], [-1.82, 9.1, 16.87], [-1.81, 9.14, 19.44], [-3.65, 7.35, 19.58], [-3.55, 7.13, 22.26], [-1.58, 9.07, 22.65], [-3.64, 10.92, 6.59], [-1.82, 12.74, 6.66], [-5.46, 5.46, 9.14], [-3.64, 10.92, 9.14], [-3.64, 10.92, 11.72], [-1.82, 12.74, 11.72], [-1.82, 12.74, 14.29], [-3.64, 10.92, 14.29], [-3.64, 10.92, 16.87], [-5.46, 5.46, 16.87], [-1.8, 12.7, 19.57], [-3.62, 10.85, 19.49], [-3.68, 11.03, 22.36], [-1.8, 12.7, 22.12], [3.64, 7.28, 6.59], [-5.46, 9.1, 6.66], [-5.46, 9.1, 9.14], [3.64, 7.28, 9.14], [0.0, 0.0, 11.72], [-5.46, 9.1, 11.72], [-5.46, 9.1, 14.29], [0.0, 0.0, 14.29], [0.0, 0.0, 16.87], [-5.46, 9.1, 16.87], [-5.46, 9.09, 19.48], [-7.24, 7.27, 19.43], [3.45, 7.2, 21.93], [-5.79, 9.18, 22.45], [-0.0, 3.64, 6.59], [1.82, 5.46, 6.66], [1.82, 5.46, 9.14], [-0.0, 3.64, 9.14], [-0.0, 3.64, 11.72], [1.82, 5.46, 11.72], [1.82, 5.46, 14.29], [-0.0, 3.64, 14.29], [-0.0, 3.64, 16.87], [1.82, 5.46, 16.87], [1.85, 5.39, 19.39], [0.03, 3.63, 19.42], [-0.12, 3.71, 21.99], [1.78, 5.39, 21.81], [-0.0, 7.28, 6.59], [1.82, 9.1, 6.66], [-1.82, 1.82, 9.14], [-0.0, 7.28, 9.14], [-0.0, 7.28, 11.72], [1.82, 9.1, 11.72], [1.82, 9.1, 14.29], [-0.0, 7.28, 14.29], [-0.0, 7.28, 16.87], [-1.82, 1.82, 16.87], [-1.83, 1.87, 19.38], [-0.03, 7.31, 19.35], [0.15, 7.23, 21.81], [-1.79, 1.87, 21.75], [-4.63, 12.31, 45.25], [-1.38, 4.33, 44.77], [-5.23, 8.45, 44.6], [-0.14, 5.44, 44.53], [-7.02, 7.35, 44.31], [1.48, 5.17, 43.95], [-3.13, 10.2, 43.79], [-4.78, 9.45, 43.33], [1.39, 3.59, 43.1], [2.24, 6.36, 42.95], [-0.13, 2.88, 42.42], [0.3, 1.22, 42.19], [-4.26, 8.9, 41.72], [-3.68, 7.25, 41.55], [-0.61, 3.75, 41.04], [0.22, 6.53, 41.0], [-6.41, 7.83, 40.68], [-2.55, 7.13, 40.16], [0.11, 5.01, 40.1], [-4.12, 10.17, 39.72], [1.72, 4.7, 39.52], [-5.9, 8.73, 39.3], [2.82, 5.9, 38.87], [-1.01, 5.26, 38.77], [-2.73, 9.79, 37.86], [0.71, 1.88, 37.76], [2.15, 6.32, 37.33], [-5.46, 10.36, 37.11], [0.38, 4.89, 36.9], [-3.85, 10.06, 36.52], [-6.67, 7.93, 36.47], [-2.8, 7.24, 35.96], [-3.97, 8.53, 35.64], [-3.15, 11.33, 35.59], [-5.54, 7.84, 35.1], [0.42, 6.18, 34.89], [3.13, 6.58, 34.41], [-3.65, 12.2, 34.2], [-6.04, 8.71, 33.7], [2.06, 4.23, 33.66], [0.89, 5.52, 33.34], [-0.7, 4.83, 32.83], [-5.34, 9.98, 32.77], [-2.29, 7.87, 32.39], [-3.72, 9.68, 32.19], [1.4, 6.44, 31.97], [-0.8, 3.6, 31.53], [0.82, 2.97, 31.44], [-6.36, 7.5, 30.53], [-4.73, 6.86, 30.43], [-3.29, 11.31, 30.0], [-3.63, 8.06, 29.78], [-5.07, 9.87, 29.57], [-0.19, 0.51, 29.2], [0.66, 5.66, 29.09], [-0.91, 4.93, 28.64], [-3.9, 13.54, 28.3], [0.49, 1.76, 28.22], [1.83, 5.57, 27.73], [-5.01, 11.18, 27.56], [-0.49, 4.25, 27.08], [0.01, 2.6, 26.8], [1.45, 6.34, 26.24], [-3.37, 9.24, 26.37], [-4.47, 10.6, 25.99], [1.2, 2.59, 25.45], [-3.55, 7.64, 25.66], [-0.59, 5.64, 25.23], [-0.11, 0.29, 24.44], [-3.85, 11.48, 24.66], [-6.04, 8.69, 24.12], [-4.69, 7.63, 24.36], [-2.81, 5.03, 45.25], [-3.2, 11.61, 44.77], [0.23, 8.45, 44.6], [-1.96, 12.72, 44.53], [-1.56, 7.35, 44.31], [-3.99, 5.17, 43.95], [-1.31, 2.92, 43.79], [0.69, 9.45, 43.33], [-0.43, 10.87, 43.1], [-3.22, 6.36, 42.95], [-1.95, 10.16, 42.42], [-1.52, 8.5, 42.19], [1.2, 8.9, 41.72], [1.78, 7.25, 41.55], [-2.43, 11.04, 41.04], [-5.25, 6.53, 41.0], [-0.95, 7.83, 40.68], [2.91, 7.13, 40.16], [-1.71, 12.29, 40.1], [-2.3, 2.89, 39.72], [-3.74, 4.7, 39.52], [-0.43, 8.73, 39.3], [-2.64, 5.9, 38.87], [-2.83, 12.55, 38.77], [-0.91, 2.51, 37.86], [-1.11, 9.16, 37.76], [-3.31, 6.32, 37.33], [-0.0, 10.36, 37.11], [-1.44, 12.17, 36.9], [-2.03, 2.78, 36.52], [-1.21, 7.93, 36.47], [2.66, 7.24, 35.96], [1.49, 8.53, 35.64], [-1.33, 4.05, 35.59], [-0.08, 7.84, 35.1], [-5.04, 6.18, 34.89], [-2.33, 6.58, 34.41], [-1.83, 4.92, 34.2], [-0.58, 8.71, 33.7], [-3.4, 4.23, 33.66], [-4.57, 5.52, 33.34], [-2.52, 12.11, 32.83], [0.12, 9.98, 32.77], [-0.47, 0.59, 32.39], [-1.9, 2.4, 32.19], [-4.06, 6.44, 31.97], [-2.62, 10.88, 31.53], [-1.0, 10.25, 31.44], [-0.89, 7.5, 30.53], [0.73, 6.86, 30.43], [-1.47, 4.03, 30.0], [1.83, 8.06, 29.78], [0.4, 9.87, 29.57], [-2.01, 7.75, 29.19], [-4.78, 5.54, 29.23], [-2.75, 12.24, 28.67], [-2.11, 6.2, 28.31], [-1.29, 9.0, 28.24], [-3.68, 5.45, 27.85], [-3.2, 3.82, 27.5], [-2.28, 11.58, 27.13], [-1.78, 9.94, 26.89], [-4.27, 6.42, 26.59], [-1.53, 1.89, 26.17], [-2.7, 3.24, 25.89], [-0.71, 9.87, 25.44], [1.93, 7.67, 25.22], [-2.35, 13.0, 25.17], [-2.01, 7.34, 24.94], [-2.14, 4.15, 24.54], [-1.02, 8.59, 24.25], [0.52, 7.71, 24.18]], "relaxed_positions_A": [[-0.0, 10.92, 6.59], [-1.82, 5.46, 6.66], [-1.82, 5.46, 9.14], [-0.0, 10.92, 9.14], [-3.64, 3.64, 11.72], [-1.82, 5.46, 11.72], [-1.82, 5.46, 14.29], [-3.64, 3.64, 14.29], [-3.64, 3.64, 16.87], [-1.82, 5.46, 16.87], [-1.86, 5.47, 19.41], [-0.04, 10.93, 19.41], [-3.41, 3.7, 22.4], [-1.76, 5.57, 21.82], [-3.64, 7.28, 6.59], [-1.82, 9.1, 6.66], [-1.82, 9.1, 9.14], [-3.64, 7.28, 9.14], [-3.64, 7.28, 11.72], [-1.82, 9.1, 11.72], [-1.82, 9.1, 14.29], [-3.64, 7.28, 14.29], [-3.64, 7.28, 16.87], [-1.82, 9.1, 16.87], [-1.81, 9.14, 19.44], [-3.65, 7.35, 19.59], [-3.55, 7.14, 22.23], [-1.58, 9.06, 22.65], [-3.64, 10.92, 6.59], [-1.82, 12.74, 6.66], [-5.46, 5.46, 9.14], [-3.64, 10.92, 9.14], [-3.64, 10.92, 11.72], [-1.82, 12.74, 11.72], [-1.82, 12.74, 14.29], [-3.64, 10.92, 14.29], [-3.64, 10.92, 16.87], [-5.46, 5.46, 16.87], [-1.8, 12.7, 19.57], [-3.63, 10.85, 19.5], [-3.69, 11.01, 22.35], [-1.81, 12.7, 22.14], [3.64, 7.28, 6.59], [-5.46, 9.1, 6.66], [-5.46, 9.1, 9.14], [3.64, 7.28, 9.14], [0.0, 0.0, 11.72], [-5.46, 9.1, 11.72], [-5.46, 9.1, 14.29], [0.0, 0.0, 14.29], [0.0, 0.0, 16.87], [-5.46, 9.1, 16.87], [-5.47, 9.09, 19.48], [-7.24, 7.26, 19.44], [3.45, 7.2, 21.94], [-5.8, 9.18, 22.45], [-0.0, 3.64, 6.59], [1.82, 5.46, 6.66], [1.82, 5.46, 9.14], [-0.0, 3.64, 9.14], [0.0, 3.64, 11.72], [1.82, 5.46, 11.72], [1.82, 5.46, 14.29], [0.0, 3.64, 14.29], [0.0, 3.64, 16.87], [1.82, 5.46, 16.87], [1.84, 5.39, 19.38], [0.02, 3.64, 19.43], [-0.13, 3.71, 21.99], [1.78, 5.39, 21.8], [-0.0, 7.28, 6.59], [1.82, 9.1, 6.66], [-1.82, 1.82, 9.14], [-0.0, 7.28, 9.14], [0.0, 7.28, 11.72], [1.82, 9.1, 11.72], [1.82, 9.1, 14.29], [0.0, 7.28, 14.29], [0.0, 7.28, 16.87], [-1.82, 1.82, 16.87], [-1.84, 1.87, 19.38], [-0.02, 7.31, 19.35], [0.14, 7.23, 21.8], [-1.8, 1.87, 21.73], [-4.64, 12.32, 45.25], [-1.38, 4.33, 44.76], [-5.24, 8.45, 44.59], [-0.15, 5.44, 44.52], [-7.02, 7.35, 44.31], [1.47, 5.18, 43.95], [-3.14, 10.21, 43.78], [-4.78, 9.45, 43.33], [1.38, 3.59, 43.1], [2.23, 6.37, 42.95], [-0.13, 2.88, 42.42], [0.3, 1.22, 42.19], [-4.27, 8.9, 41.72], [-3.69, 7.25, 41.55], [-0.62, 3.76, 41.04], [0.21, 6.54, 40.99], [-6.42, 7.83, 40.67], [-2.56, 7.14, 40.16], [0.1, 5.01, 40.1], [-4.13, 10.17, 39.72], [1.71, 4.7, 39.52], [-5.9, 8.74, 39.3], [2.82, 5.9, 38.86], [-1.02, 5.27, 38.77], [-2.74, 9.8, 37.85], [0.71, 1.88, 37.76], [2.14, 6.33, 37.32], [-5.47, 10.36, 37.1], [0.37, 4.89, 36.9], [-3.86, 10.07, 36.52], [-6.68, 7.93, 36.47], [-2.8, 7.25, 35.96], [-3.98, 8.54, 35.64], [-3.16, 11.34, 35.59], [-5.54, 7.84, 35.1], [0.42, 6.19, 34.88], [3.13, 6.58, 34.41], [-3.66, 12.2, 34.2], [-6.04, 8.71, 33.7], [2.06, 4.23, 33.65], [0.88, 5.52, 33.34], [-0.7, 4.83, 32.83], [-5.34, 9.98, 32.77], [-2.29, 7.87, 32.39], [-3.73, 9.68, 32.19], [1.4, 6.44, 31.97], [-0.81, 3.6, 31.53], [0.82, 2.97, 31.44], [-6.36, 7.5, 30.52], [-4.74, 6.87, 30.43], [-3.3, 11.31, 29.99], [-3.63, 8.07, 29.77], [-5.07, 9.88, 29.57], [-0.2, 0.51, 29.19], [0.66, 5.66, 29.1], [-0.92, 4.93, 28.63], [-3.91, 13.54, 28.3], [0.49, 1.77, 28.22], [1.82, 5.57, 27.74], [-4.98, 11.19, 27.57], [-0.47, 4.26, 27.08], [0.01, 2.6, 26.79], [1.44, 6.35, 26.25], [-3.38, 9.24, 26.38], [-4.48, 10.61, 25.99], [1.2, 2.6, 25.44], [-3.54, 7.65, 25.66], [-0.58, 5.64, 25.23], [-0.11, 0.28, 24.44], [-3.84, 11.46, 24.66], [-6.03, 8.69, 24.12], [-4.67, 7.65, 24.35], [-2.82, 5.03, 45.25], [-3.2, 11.61, 44.76], [0.22, 8.45, 44.59], [-1.97, 12.73, 44.52], [-1.56, 7.35, 44.31], [-3.99, 5.18, 43.95], [-1.32, 2.92, 43.78], [0.68, 9.45, 43.33], [-0.44, 10.87, 43.1], [-3.23, 6.37, 42.95], [-1.95, 10.17, 42.42], [-1.53, 8.5, 42.19], [1.19, 8.9, 41.72], [1.77, 7.25, 41.55], [-2.44, 11.04, 41.04], [-5.25, 6.54, 40.99], [-0.96, 7.83, 40.67], [2.91, 7.14, 40.16], [-1.72, 12.29, 40.1], [-2.31, 2.89, 39.72], [-3.75, 4.7, 39.52], [-0.44, 8.74, 39.3], [-2.65, 5.9, 38.86], [-2.84, 12.55, 38.77], [-0.92, 2.52, 37.85], [-1.11, 9.17, 37.76], [-3.32, 6.33, 37.32], [-0.01, 10.36, 37.1], [-1.45, 12.18, 36.9], [-2.04, 2.79, 36.52], [-1.21, 7.93, 36.47], [2.66, 7.25, 35.96], [1.48, 8.54, 35.64], [-1.34, 4.05, 35.59], [-0.08, 7.84, 35.1], [-5.04, 6.19, 34.88], [-2.34, 6.58, 34.41], [-1.84, 4.92, 34.2], [-0.58, 8.71, 33.7], [-3.4, 4.23, 33.65], [-4.58, 5.52, 33.34], [-2.52, 12.12, 32.83], [0.12, 9.98, 32.77], [-0.47, 0.59, 32.39], [-1.91, 2.4, 32.19], [-4.06, 6.44, 31.97], [-2.63, 10.88, 31.53], [-1.0, 10.25, 31.44], [-0.9, 7.5, 30.52], [0.73, 6.87, 30.43], [-1.48, 4.03, 29.99], [1.83, 8.07, 29.77], [0.39, 9.88, 29.57], [-2.02, 7.75, 29.19], [-4.79, 5.55, 29.23], [-2.76, 12.24, 28.66], [-2.11, 6.2, 28.31], [-1.29, 9.0, 28.24], [-3.69, 5.45, 27.84], [-3.17, 3.82, 27.51], [-2.26, 11.58, 27.13], [-1.78, 9.93, 26.88], [-4.27, 6.41, 26.57], [-1.53, 1.9, 26.17], [-2.7, 3.24, 25.9], [-0.71, 9.87, 25.44], [1.94, 7.67, 25.23], [-2.3, 12.97, 25.12], [-2.0, 7.34, 24.96], [-2.14, 4.15, 24.55], [-1.01, 8.58, 24.25], [0.53, 7.72, 24.18]], "largest_force_eV_per_A": 0.072}, "run_times": ["structure search with the learned potential PET-MAD and D3 (228 atoms): 605 s on 16 vCPUs (AMD EPYC).", "r²SCAN+rVV10 potentials and edges of a bulk crystal in our DFT code, 2 runs (2 to 24 atoms): 5 to 6 s each on 16 vCPUs (AMD EPYC, Intel Xeon).", "HSE06 band edges of a bulk crystal in our DFT code, 2 runs (2 to 24 atoms): 6 to 12 s each on 16 vCPUs (AMD EPYC, Intel Xeon).", "r²SCAN+rVV10 relaxation of a slab in our DFT code, 3 runs (84 to 228 atoms): 62 to 495 s each on 16 vCPUs (AMD EPYC, Intel Xeon).", "r²SCAN+rVV10 single point of a slab in our DFT code, 3 runs (84 to 228 atoms): 20 to 310 s each on 16 vCPUs (AMD EPYC, Intel Xeon)."]}